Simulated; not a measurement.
{"formula": "CuCo4AlSe8", "space_group": "F-43m", "property": "elastic stiffness", "method": {"name": "r²SCAN, from the stresses under strains of about 1% with the atoms relaxed, at 0 K", "program": "dft", "known_error": "In our tests of r²SCAN on semiconductors and insulators without moments, the bulk modulus was typically 6% from the measured one (167 crystals), and the shear modulus 4%, mostly too high (57)."}, "notes": ["The constants are the independent ones, in Voigt's notation.", "The first three moduli are a polycrystal's, as Hill's means of Reuss's and Voigt's bounds, and they give the sound speeds and the Debye temperature. The hydrostatic bulk modulus is a single crystal's, in the limit of zero pressure. The minimum conductivity is Cahill's estimate of what vibrations alone would carry in the same solid fully disordered, at high temperature, and isn't the crystal's.", "An elastically stable crystal can still have unstable vibrations.", "The remaining notes are on the crystal's structure and ground state.", "r²SCAN puts Cu's and Ag's filled d levels too high, so such a compound's gap is typically 0.6 to 1.1 eV too narrow, and can close."], "values": {"bulk_modulus_GPa": 97.7, "shear_modulus_GPa": 50.4, "young_modulus_GPa": 129, "poisson_ratio": 0.28, "elastically_stable": true, "elastic_constants_GPa": {"C11": 151, "C12": 70.9, "C44": 58.7}, "density_g_per_cm3": 6.23, "hydrostatic_bulk_modulus_GPa": 97.7, "bulk_modulus_bounds_GPa": [97.7, 97.7], "shear_modulus_bounds_GPa": [49.5, 51.3], "universal_anisotropy_index": 0.18, "bulk_over_shear_modulus": 1.94, "young_moduli_along_x_y_z_GPa": [106, 106, 106], "linear_compressibilities_along_x_y_z_per_TPa": [3.41, 3.41, 3.41], "longitudinal_sound_speed_km_per_s": 5.15, "transverse_sound_speed_km_per_s": 2.85, "mean_sound_speed_km_per_s": 3.17, "debye_temperature_K": 359, "minimum_lattice_thermal_conductivity_W_per_m_K": 0.87}, "structure": {"cell": {"a": 10.072}, "sites": [["Cu", "4a", 0, 0, 0], ["Co", "16e", 0.6278, 0.6278, 0.6278], ["Al", "4c", 0.25, 0.25, 0.25], ["Se", "16e", 0.3876, 0.3876, 0.3876], ["Se", "16e", 0.8614, 0.8614, 0.8614]], "relaxed_in": "r²SCAN", "starting_structure": "a guess, made by putting other elements into a structure that a learned potential had relaxed, and scaling its cell"}, "ground_state": {"method": "r²SCAN", "program": "dft", "energy_above_hull_meV_per_atom": 16, "magnetic_order": "none"}, "run_times": {"this_property": ["r²SCAN relaxation in a fixed cell for the elastic constants, 3 runs (14 atoms, 6×6×6 k-mesh): from 13 s (2 steps) to 40 s (4 steps) on 16 vCPUs (AMD EPYC), summing to 89 s."]}}